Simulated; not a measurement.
{"property": "segregation of a dopant, solute or vacancy to a planar fault", "host": "BAs", "host_structure": "zinc-blende", "fault": "coherent twin boundary on (1 1 1)", "guest": "interstitial H, at a charge of +1", "series": ["Interstitials at the coherent twin boundary on (1 1 1) in zinc-blende BAs"], "definition": "A segregation energy is that of the cell with the guest at a site, less that with it at the reference, 8.2 Å from the fault's middle. A negative one means that the fault binds the guest. The twin is a rotated one, which keeps the crystal's polarity. The cell has a uniform background of opposite charge, and no free carriers. The record is for this charge alone, which needn't be the stable one. The fault is polar: in r²SCAN an electron's potential energy steps by −0.027 eV across it, as the height rises towards the cation face. So a positive guest lies 0.027 eV higher anywhere above the fault, until free carriers screen the step. Its energies are shifted to count from the crystal on the other side, with the repeated cell's own field taken out. Every method takes r²SCAN's step, so they agree more than they otherwise would.", "method": "r²SCAN, with plane waves and PAW, in a fixed periodic cell of 288 sites, in which the faults lie 17 Å apart and the guest 11.7 Å from its images. The learned potential PET-MAD, which knows no charge, relaxed 35 starts, in the empty spheres and bonds near the fault and far from it. r²SCAN relaxed every atom from 13 starts, among them the potential's lowest forms, shaken and without symmetry. The plane waves faded out smoothly about a cutoff of 510 eV, with Gaussian smearing of 0.01 eV, and energies are taken to zero width. The k-mesh was 2×2×1, shifted off Γ. The DFT code's search for lower electronic states ran on each final structure, and included magnetic ones. HSE06 and PBEsol repeated the main sites as single points on r²SCAN's structures, at 480 and 480 eV. The structures were scaled by 0.997 for PBEsol, which brings the pure host to that functional's own volume. There is no spin–orbit coupling, and no vibration or temperature. Neighbours are listed out to 2.53 Å, or to 1.22 times the nearest one's distance if that is more.", "known_errors": "No segregation energy has been checked against a measurement. Wider or longer cells moved ten guests' energies by 0.003 eV (3%) on average, and at most by 0.019. A search with about three times the starts, and harder shakes, changed one of 32 cases drawn at random by over 0.01 eV: an interstitial H, by 0.08. None of those guests had a lone pair.", "segregation_energy_on_the_lowest_site_found_in_the_fault's_own_layers_eV": {"r2SCAN": -0.089, "HSE06": -0.068, "PBEsol": -0.076}, "agreement": "The methods agree on the sign. They span 0.021, or 27% of their mean size.", "sites": [{"height_ang": -0.14, "segregation_energy_eV": {"r2SCAN": -0.089, "HSE06": -0.068, "PBEsol": -0.076}, "r2SCAN": {"neighbours_ang": "1 B at 1.272, 1 As at 1.593", "bader_charge_e": -0.48, "gap_on_a_mesh_that_misses_the_band_edges_eV": 0.55}}, {"height_ang": -1.04, "segregation_energy_eV": {"r2SCAN": -0.017}, "r2SCAN": {"neighbours_ang": "1 B at 1.262, 1 As at 1.605, 1 As at 2.400", "bader_charge_e": -0.5, "gap_on_a_mesh_that_misses_the_band_edges_eV": 0.47}}, {"height_ang": 1.77, "segregation_energy_eV": {"r2SCAN": 0.046}, "r2SCAN": {"neighbours_ang": "1 B at 1.271, 1 As at 1.598, 1 As at 2.359", "bader_charge_e": -0.48, "gap_on_a_mesh_that_misses_the_band_edges_eV": 0.4}}, {"height_ang": 2.63, "segregation_energy_eV": {"r2SCAN": 0.051}, "r2SCAN": {"neighbours_ang": "1 B at 1.261, 1 As at 1.605, 1 As at 2.349", "bader_charge_e": -0.5, "gap_on_a_mesh_that_misses_the_band_edges_eV": 0.57}}, {"height_ang": -2.91, "segregation_energy_eV": {"r2SCAN": 0.028}, "r2SCAN": {"neighbours_ang": "1 B at 1.273, 1 As at 1.588, 1 As at 2.399", "bader_charge_e": -0.48, "gap_on_a_mesh_that_misses_the_band_edges_eV": 0.64}}, {"height_ang": -3.81, "segregation_energy_eV": {"r2SCAN": 0.016}, "r2SCAN": {"neighbours_ang": "1 B at 1.266, 1 As at 1.597, 1 As at 2.379", "bader_charge_e": -0.49, "gap_on_a_mesh_that_misses_the_band_edges_eV": 0.5}}, {"height_ang": -4.36, "segregation_energy_eV": {"r2SCAN": 0.017}, "r2SCAN": {"neighbours_ang": "1 B at 1.266, 1 As at 1.592, 1 As at 2.470", "bader_charge_e": -0.49, "gap_on_a_mesh_that_misses_the_band_edges_eV": 0.47}}, {"height_ang": 4.51, "segregation_energy_eV": {"r2SCAN": 0.036}, "r2SCAN": {"neighbours_ang": "1 B at 1.264, 1 As at 1.599, 1 As at 2.378", "bader_charge_e": -0.49, "gap_on_a_mesh_that_misses_the_band_edges_eV": 0.51}}, {"height_ang": -6.56, "segregation_energy_eV": {"r2SCAN": 0.021}, "r2SCAN": {"neighbours_ang": "1 B at 1.265, 1 As at 1.598, 1 As at 2.372", "bader_charge_e": -0.49, "gap_on_a_mesh_that_misses_the_band_edges_eV": 0.52}}, {"height_ang": -7.05, "segregation_energy_eV": {"r2SCAN": 0.022}, "r2SCAN": {"neighbours_ang": "1 B at 1.266, 1 As at 1.592, 1 As at 2.407", "bader_charge_e": -0.49, "gap_on_a_mesh_that_misses_the_band_edges_eV": 0.47}}, {"height_ang": 8.16, "role": "the reference", "stands_at_eV": 0.027, "r2SCAN": {"neighbours_ang": "1 B at 1.267, 1 As at 1.593, 1 As at 2.422", "bader_charge_e": -0.49, "gap_on_a_mesh_that_misses_the_band_edges_eV": 0.51}}], "clean_fault_r2SCAN": {"energy_mJ_per_m2": 15.8, "expansion_along_the_normal_ang": 0.021, "volume_for_each_site_ang3": 13.71}, "perfect_crystal_r2SCAN": {"space_group": "F-43m (216)", "unstrained_cell_to_which_the_indices_refer": {"a_ang": 4.785, "b_ang": 4.785, "c_ang": 4.785, "alpha": 90.0, "beta": 90.0, "gamma": 90.0}, "bulk_modulus_at_fixed_shape_and_sites_GPa": 141, "unstrained_gap_eV": 1.38}, "structures_r2SCAN": {"about": "The atoms are those nearest the guest, in Å from it, with z along the fault's normal.", "cell_ang": [[10.15, -5.86, 0.0], [0.0, 11.72, 0.0], [0.0, 0.0, 33.19]], "at_a_height_of_-0.14_ang": ["H 0.000 0.000 0.000", "B -0.040 -0.028 -1.271", "As -0.041 -0.029 1.592", "As 1.689 0.969 -1.669", "As -1.767 0.968 -1.664", "As -0.040 -2.023 -1.663", "B 1.692 0.971 1.945", "B -1.773 0.971 1.941", "B -0.041 -2.029 1.940", "B 1.647 2.901 -0.912", "B 3.341 -0.032 -0.912", "B -1.728 2.902 -0.912", "B 1.654 -2.955 -0.912", "B -3.422 -0.032 -0.912", "As 1.646 2.905 1.189", "B -1.734 -2.955 -0.912", "As 3.344 -0.035 1.189", "As -1.727 2.906 1.189", "As 1.658 -2.957 1.189", "As -3.425 -0.035 1.189", "As -1.738 -2.957 1.189"], "at_the_reference": ["H 0.000 0.000 0.000", "B -0.202 -0.148 -1.242", "As -0.209 -0.154 1.571", "As 1.529 0.850 -1.675", "As -1.928 0.845 -1.645", "B -0.206 1.848 1.939", "As -0.203 -2.140 -1.641", "B 1.526 -1.152 1.935", "B -1.939 -1.152 1.912", "B 1.480 2.778 -0.904", "B 3.174 -0.157 -0.904", "As 1.492 2.772 1.180", "As 3.175 -0.143 1.179", "B -1.887 2.781 -0.898", "B 1.494 -3.074 -0.897", "As -1.903 2.776 1.183", "As 1.481 -3.086 1.182", "B -3.586 -0.157 -0.901", "B -1.901 -3.076 -0.900", "As -3.593 -0.143 1.177", "As -1.892 -3.090 1.178"]}, "run_times": ["r²SCAN relaxation of the perfect crystal, in the DFT code (2 atoms): 7 s on 8 vCPUs (AMD EPYC).", "r²SCAN relaxation of a fault, with single points of it and of the perfect crystal, in the DFT code, 2 runs (24 to 52 atoms): 37 to 193 s each on 16 vCPUs (AMD EPYC).", "a search of a guest's sites and forms on the learned potential PET-MAD (288 atoms): 389 s on 16 vCPUs (AMD EPYC).", "r²SCAN runs of the wide cell without a guest, in the DFT code, 2 runs (288 atoms): 53 to 150 s each on 16 vCPUs (AMD EPYC, Intel Xeon).", "r²SCAN relaxation and single point of a guest at one site, in the DFT code, 13 runs (289 atoms): 815 to 2,573 s each on 16 vCPUs (AMD EPYC, Intel Xeon).", "HSE06 single points on r²SCAN's structures, in the DFT code (289 atoms): 88 s on one H100.", "PBEsol search for the perfect crystal's volume, in the DFT code (2 atoms): 7 s on 8 vCPUs (AMD EPYC).", "PBEsol single points on r²SCAN's structures, in the DFT code, 2 runs (289 atoms): 782 to 943 s each on 16 vCPUs (Intel Xeon)."]}